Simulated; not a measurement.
{"material": "amorphous Si₄₉Ta₄₁Ti₁₀ oxide", "family": "silicate, aluminate and oxynitride glasses", "design": {"Al": 0, "Mg": 0, "Sr": 0, "La": 0, "Y": 0, "Sc": 0, "Ta": 41, "Ti": 10, "nitrogen": 0}, "nominal_atomic_percent": {"Si": 15.29, "Ta": 12.79, "Ti": 3.12, "O": 68.8}, "method": "One small cell of this glass, which a learned potential quenched from the melt. r²SCAN in the DFT code relaxed the atoms without spin, in a cell whose volume the potential had set, and HSE06 was run on the result. A gap lies between a cell's highest filled and lowest empty levels at Γ, so tail and defect states count. The formation energy is from the elements' crystals and O₂ and N₂ molecules, with no correction. The quench is many orders of magnitude faster than any real melt's, and the glass has no hydrogen or pores, so a deposited film may be denser or lighter. This composition may crystallise or unmix when it is really melted.", "check_against_measurements": "None of these values has been checked against measurements.", "atoms_in_the_cell": {"O": 55, "Si": 12, "Ta": 10, "Ti": 3}, "shows_crystalline_order": false, "formation_energy_ev_per_atom": -2.958, "r2scan_gap_ev": 3.755, "hse06_gap_ev": 5.005, "relaxation": {"converged": true, "steps": 12, "energy_change_ev": -0.248, "largest_force_left_ev_per_angstrom": 0.058}, "structure_from_the_learned_potential": {"cubic_cell_side_angstrom": 10.796, "positions_angstrom": {"O": [[10.722, 5.27, 8.685], [2.418, 9.406, 8.548], [0.498, 8.051, 9.679], [4.877, 8.104, 6.371], [2.812, 4.953, 5.972], [8.234, 0.361, 6.011], [4.001, 10.545, 6.739], [2.918, 7.691, 10.515], [2.541, 4.351, 8.876], [4.319, 6.827, 1.758], [9.716, 8.436, 1.556], [0.809, 3.366, 6.866], [6.51, 5.965, 7.436], [5.572, 0.434, 0.823], [5.245, 5.795, 10.158], [2.012, 0.514, 3.434], [7.712, 8.04, 5.921], [6.551, 8.86, 8.674], [8.283, 9.801, 3.245], [6.339, 2.6, 2.093], [10.102, 3.654, 4.19], [7.2, 0.678, 8.993], [1.006, 2.643, 2.446], [8.728, 5.494, 5.721], [10.1, 8.814, 5.118], [3.863, 4.987, 3.472], [7.243, 7.659, 1.922], [7.746, 9.811, 0.496], [9.883, 1.463, 8.215], [0.187, 0.548, 5.764], [9.783, 6.193, 3.516], [4.82, 2.724, 10.69], [10.498, 6.127, 0.62], [4.444, 9.748, 4.21], [2.259, 6.835, 8.117], [9.896, 1.098, 3.452], [3.428, 9.335, 1.707], [2.481, 8.846, 5.278], [5.106, 3.758, 8.307], [7.692, 4.408, 3.579], [0.394, 6.314, 6.223], [5.443, 8.412, 0.137], [5.151, 3.914, 5.485], [1.102, 8.554, 2.92], [2.86, 2.813, 4.424], [9.372, 7.56, 7.938], [1.775, 6.137, 2.381], [9.055, 3.036, 1.867], [2.265, 1.109, 8.129], [4.499, 10.757, 9.321], [7.137, 4.877, 1.115], [3.26, 4.613, 0.85], [8.093, 6.737, 10.136], [7.538, 2.982, 7.153], [3.703, 1.947, 2.09]], "Si": [[3.266, 5.591, 2.113], [3.679, 4.166, 4.857], [3.995, 8.141, 0.813], [7.547, 3.672, 2.133], [5.105, 1.9, 1.261], [9.066, 4.898, 4.277], [3.351, 10.671, 8.218], [8.211, 8.994, 1.822], [2.421, 2.049, 3.061], [4.013, 9.277, 5.716], [2.048, 7.996, 9.189], [10.235, 2.596, 2.944]], "Ta": [[0.08, 7.053, 2.238], [6.243, 10.214, 10.089], [0.662, 1.583, 7.216], [1.517, 5.204, 7.361], [4.111, 4.278, 9.892], [9.517, 7.251, 6.12], [9.379, 10.524, 4.673], [2.613, 9.568, 3.444], [6.626, 6.576, 0.448], [9.987, 6.668, 9.617]], "Ti": [[8.134, 1.361, 7.603], [6.176, 4.228, 6.977], [6.47, 7.773, 7.203]]}}, "structure_relaxed_by_dft": {"cubic_cell_side_angstrom": 10.796, "positions_angstrom": {"O": [[10.769, 5.31, 8.739], [2.373, 9.398, 8.407], [0.505, 8.062, 9.607], [4.883, 8.086, 6.355], [2.846, 4.954, 5.947], [8.209, 0.323, 6.071], [4.008, 10.538, 6.678], [2.894, 7.811, 10.494], [2.551, 4.294, 8.839], [4.125, 6.909, 1.839], [9.69, 8.482, 1.769], [0.78, 3.411, 6.855], [6.506, 5.952, 7.42], [5.599, 0.464, 0.782], [5.226, 5.811, 10.183], [2.026, 0.491, 3.498], [7.705, 8.005, 5.902], [6.598, 8.878, 8.635], [8.164, 9.829, 3.325], [6.316, 2.635, 2.071], [10.117, 3.688, 4.163], [7.212, 0.707, 9.059], [1.007, 2.605, 2.47], [8.722, 5.462, 5.751], [10.114, 8.863, 5.136], [3.886, 4.927, 3.437], [7.241, 7.613, 1.946], [7.719, 9.741, 0.529], [9.904, 1.476, 8.249], [0.143, 0.619, 5.803], [9.747, 6.27, 3.623], [4.758, 2.726, 10.682], [10.483, 6.228, 0.634], [4.509, 9.732, 4.168], [2.322, 6.801, 8.122], [9.848, 1.115, 3.484], [3.52, 9.451, 1.659], [2.531, 8.823, 5.19], [5.14, 3.801, 8.314], [7.685, 4.413, 3.576], [0.4, 6.303, 6.255], [5.461, 8.353, 0.155], [5.171, 3.885, 5.481], [1.247, 8.48, 2.806], [2.858, 2.79, 4.452], [9.373, 7.519, 7.883], [1.652, 5.951, 2.485], [9.052, 3.027, 1.873], [2.288, 1.106, 8.09], [4.499, 10.647, 9.283], [7.189, 4.888, 1.102], [3.226, 4.688, 0.814], [8.08, 6.747, 10.087], [7.568, 2.947, 7.176], [3.7, 1.936, 2.111]], "Si": [[3.186, 5.586, 2.142], [3.712, 4.136, 4.839], [3.986, 8.174, 0.81], [7.548, 3.675, 2.129], [5.089, 1.904, 1.245], [9.053, 4.903, 4.291], [3.36, 10.65, 8.158], [8.157, 8.987, 1.904], [2.418, 2.018, 3.092], [4.043, 9.265, 5.663], [2.064, 8.014, 9.13], [10.234, 2.592, 2.953]], "Ta": [[0.074, 7.048, 2.286], [6.263, 10.18, 10.068], [0.667, 1.623, 7.233], [1.567, 5.209, 7.318], [4.087, 4.296, 9.9], [9.504, 7.25, 6.069], [9.321, 10.534, 4.702], [2.698, 9.561, 3.387], [6.668, 6.578, 0.428], [10.015, 6.698, 9.592]], "Ti": [[8.144, 1.357, 7.662], [6.187, 4.218, 6.986], [6.462, 7.753, 7.18]]}}, "run_times": ["a learned potential's quench at 7 K/ps in LAMMPS, 4 melts to a run, 4 runs (397 to 401 atoms): 3,342 to 3,655 s each on 4 vCPUs (AMD EPYC).", "a learned potential's quench of 6 small cells in LAMMPS (80 atoms): 158 s on 4 vCPUs (AMD EPYC).", "r²SCAN relaxation, 6 runs (77 to 80 atoms): 64 to 141 s each on 16 vCPUs (Intel Xeon).", "r²SCAN single point, 6 runs (77 to 80 atoms): 7 to 19 s each on 16 vCPUs (Intel Xeon).", "HSE06 single point, 6 runs (77 to 80 atoms): 27 to 35 s each on 16 vCPUs (Intel Xeon)."]}